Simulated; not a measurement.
{"formula": "La3Cu2In9", "space_group": "Immm", "property": "orbital make-up of the electronic states", "method": {"name": "r²SCAN, with Löwdin's projections of the states", "program": "our DFT code", "known_error": "In our tests on 61 crystals, our DFT code and VASP agreed within 0.05 eV on a centre and 1 point on a share nine times in ten, but another choice of orbitals often changes a share by 10 to 60% of itself, and typically moves a centre by 0.1 eV, or by 0.3 for an early metal's d and 0.7 for a metal's p."}, "notes": ["Our DFT code projects the states on free atoms' orbitals, made orthogonal by Löwdin's method, and our own script averages over energy, so counts and shares are approximate.", "A shell's centre is the mean energy of the middle 80% of its filled states, over all its element's atoms, and its marks are the means around their 10% and 90% points. Its count includes its share of the bonds, so a formally empty shell has one too.", "Energies are from the Fermi level, and states are counted down to −12 eV, or −17 for La 5d, In 5s and In 5p. A shell may have gaps between its marks, so its centre is a mean and needn't be a level. Weight in a distant band can pull a mark far out, and the centre too.", "Densities of states are of both spins, and are converged to about 5%, except beside narrow peaks and in dips. Those at the Fermi level are averaged over about 0.1 eV, so beside a steep edge they take in its tail.", "The rest of the states lies in shells that aren't named, such as most elements' outer s, or in no orbital, as between the atoms. Most metals' empty p shells aren't projected on, so their neighbours' counts and shares take in part of that weight.", "The d shell of La is wide enough to take in part of the neighbours' states, so its weight in the filled states and at the Fermi level can be too high.", "The f shell of La is empty in the free atom, so its count is mixed in from other states, and its weight in the filled states and at the Fermi level depends much on the projection.", "These states are calculated without spin–orbit coupling, which would split In 5p."], "structure": {"cell": {"a": 4.666, "b": 11.147, "c": 13.338}, "sites": [["La", "2a", 0, 0, 0], ["La", "4i", 0, 0, 0.3204], ["Cu", "4h", 0, 0.2143, 0.5], ["In", "2d", 0.5, 0, 0.5], ["In", "8l", 0, 0.2787, 0.1266], ["In", "8l", 0, 0.3705, 0.3417]], "relaxed_in": "r²SCAN", "starting_structure": "a guess, made by putting other elements into a known structure and scaling its cell"}, "values": {"filled_shells": {"La 5d": {"electrons_per_atom": 2.2, "centre_eV": -1.98, "lower_mark_eV": -6.2, "upper_mark_eV": -0.3}, "La 4f": {"electrons_per_atom": 0.1, "centre_eV": -1.48, "lower_mark_eV": -4.2, "upper_mark_eV": -0.2}, "Cu 3d": {"electrons_per_atom": 9.7, "centre_eV": -3.08, "lower_mark_eV": -3.6, "upper_mark_eV": -2.5}, "In 5s": {"electrons_per_atom": 1.1, "centre_eV": -5.92, "lower_mark_eV": -8.5, "upper_mark_eV": -2.0}, "In 5p": {"electrons_per_atom": 2.1, "centre_eV": -2.94, "lower_mark_eV": -7.0, "upper_mark_eV": -0.8}}, "states_at_the_fermi_level_per_eV_per_atom": 0.42, "mean_states_per_eV_per_atom_in_ranges_from_the_fermi_level": {"−1.5 to 0 eV": 0.5, "−0.3 to 0 eV": 0.41, "0 to 0.3 eV": 0.41, "0 to 1.5 eV": 0.58}, "shares_at_the_fermi_level_percent": {"La 5d": 45, "In 5p": 32, "In 5s": 9, "La 4f": 4, "Cu 3d": 4, "the rest": 6}, "states_at_the_fermi_level_per_eV_per_atom_of_its_element": {"La 5d": 0.9, "La 4f": 0.085, "Cu 3d": 0.1, "In 5s": 0.057, "In 5p": 0.21}}, "ground_state": {"method": "r²SCAN", "program": "our DFT code", "energy_above_hull_meV_per_atom": 62, "magnetic_order": "none"}, "notes_on_the_results": {"notes": ["Within 1.5 eV of the Fermi level the density of states, per eV and atom and averaged over about 0.1 eV, is highest (1.46) at the upper end of that range. Within 1.5 eV of the Fermi level it is lowest (0.29) at +0.40 eV."]}, "run_times": {"this_property": ["Our DFT code, r²SCAN single point with density of states (14 atoms, 8×8×8 k-mesh, 15×15×15 k-mesh for the density of states): 4.0 min on 16 vCPUs (Intel Xeon)."]}}